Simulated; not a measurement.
{"formula": "Fr3Zn2F8", "space_group": "R-3m", "property": "magnetic ground state among collinear orders", "method": {"name": "r²SCAN", "program": "dft", "known_error": "On oxides and halides that come out as metals without a U in our tests, it told rightly whether a magnet has a net moment or is an antiferromagnet in 25 of 44, and gave moments to 32 of 38 that have no magnetic order."}, "notes": ["The moments are spins alone, and a site's is that within a sphere whose radius is about 0.4 of its atom's shortest bond.", "A label such as F1 counts that element's sites, in the structure's order.", "The values with spin–orbit coupling rest on a further run, with no atom moved and the spins started along c. All the others leave it out.", "Nearly all the compounds of Fr from which the hull is built are copies of like elements' compounds, so a missing competing phase is likelier than usual.", "Without a U, r²SCAN can turn an insulating oxide or halide with moments into a metal.", "r²SCAN can give a metal moments that are too large, or that the real one lacks, and can choose the wrong order."], "caution": "Some of these results are doubtful; see the notes after them.", "structure": {"cell": {"a": 6.479, "c": 23.16}, "sites": [["Fr", "3a", 0, 0, 0], ["Fr", "6c", 0, 0, 0.2066], ["Zn", "6c", 0, 0, 0.4134], ["F", "6c", 0, 0, 0.3333], ["F", "18h", 0.1589, 0.8411, 0.5625]], "relaxed_in": "r²SCAN", "starting_structure": "a guess, made by putting other elements into another crystal's structure, with its cell estimated from like compounds, by learned potentials and a fit to DFT's volumes"}, "values": {"magnetic_order": "ferromagnetic", "kind_of_order_is_decided_in_this_method": false, "net_moment_μB_per_formula_unit": 1.0, "magnetisation_T": 0.042, "site_moments_μB": {"Zn": 0.12, "F1": 0.15, "F2": 0.07}, "spin_polarisation_at_fermi_level_percent": -99, "whole_band_gap_of_the_insulating_spin_eV": 6.0, "with_spin_orbit": {"net_spin_moment_μB_per_formula_unit": 0.87}, "without_it_on_the_same_k_points": {"net_spin_moment_μB_per_formula_unit": 1.0}, "list_of_orders": [{"order": "parallel spins", "energy_meV_per_magnetic_atom": 0}, {"order": "no moments", "energy_meV_per_magnetic_atom": 40}]}, "ground_state": {"method": "r²SCAN", "program": "dft", "energy_above_hull_meV_per_atom": 84}, "notes_on_the_results": {"notes": ["By their coarse meshes of k-points, the list's energies can be several meV off.", "The polarisation is averaged over about 0.1 eV, and is negative since it favours the minority spin.", "The magnetic order is undecided, since a rougher run with opposed spins, which are slight within the atomic spheres, ended near or below parallel spins and wasn't followed up. The values are for the lowest of the other states.", "No state is clearly lower than this one, of those found from seven collinear starts. The list's distances and energies, per Zn, are from rougher runs with fewer k-points, on the structure relaxed from parallel spins. With the two compared states relaxed and with the full k-points, the best other state lies 39 meV per Zn higher. One rougher run, whose opposed spins are slight within the atomic spheres, ended 1.4 meV per Zn above parallel spins, and isn't counted among the other states. So parallel spins may lead by less or not at all.", "It is a half-metal, with its gap in the majority spin."]}}